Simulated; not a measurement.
{"series": "Reactions of GaH(CH3)2 in the gas: exchange at Ga–CH3", "what_changes": "the other molecule", "about": "These values are gathered from the members' own records, and the series may have further members that aren't given here. A pair of members is compared in the methods that have both. The methods disagree on it if two put it in opposite orders, each by more than any stated margin, and it's otherwise too close to tell if one is within that margin. Signs are counted likewise. A percentage is null where the mean size is within the margin. Agreement between methods doesn't show that they're right.", "quantities": [{"quantity": "the reaction's enthalpy at 298 K, in kJ/mol", "methods_and_checks": ["Single points in def2-TZVPD in PySCF, on ωB97X-D3(BJ) structures (or in a few cases ωB97X-V's) that the learned potential OrbMol-v2 proposed, with harmonic thermal terms. Each is one reaction of free molecules in the gas, which was listed by rule, and the pair may react faster in another way. Against measurements on small molecules, ωB97M-V missed three of our five marks. Its reaction enthalpies are off by 7 kJ/mol on average (8%) in 27 cases with no transition metal, which passed, and by 20 (24%) in 14 with one, which missed. Its 16 rates of abstraction are off threefold on average, which passed. Its 12 other rates are off twentyfold, and their changes between like cases by 106%, which missed. The worst are its only two of transition metals: Ti(NMe2)4 with NH3 is ten million times too slow, for no known reason, and Fe(CO)4 with H2, which changes spin, 20,000 times too fast. Its 20 activation energies are off by 7 kJ/mol (42%), which missed. In that order CCSD(T), which lacks that Ti case, is off by 6%, 16%, elevenfold, eightfold and 21%. Four more cases have no calculated rate. Nearly all the rates are of silanes and germanes, and none is of Mo, W, Ru, Rh or Ir, nor of an exchange between centres, a silylation, an addition to an oxo or a transfer of O."], "members": [{"member": "GaH(CH3)2 + AlH3 → GaH2(CH3) + AlH2(CH3)", "note": "Its own record has doubts.", "ωB97M-V": -12.5, "PW6B95-D3(BJ)": -12.0, "PBE0-D3(BJ)": -12.4, "r²SCAN-D4": -13.8}, {"member": "GaH(CH3)2 + BH3 → GaH2(CH3) + BH2CH3", "ωB97M-V": -24.2, "PW6B95-D3(BJ)": -24.8, "PBE0-D3(BJ)": -26.5, "r²SCAN-D4": -26.4}, {"member": "GaH(CH3)2 + H2 → GaH2(CH3) + CH4", "ωB97M-V": -25.4, "PW6B95-D3(BJ)": -26.3, "PBE0-D3(BJ)": -25.7, "r²SCAN-D4": -23.1}, {"member": "GaH(CH3)2 + SiH4 → GaH2(CH3) + SiH3CH3", "ωB97M-V": -8.7, "PW6B95-D3(BJ)": -7.7, "PBE0-D3(BJ)": -8.9, "r²SCAN-D4": -8.3}], "agreement": {"margin": 4.0, "all methods": {"on_each_member's_sign": {"agree": 4, "disagree": 0}, "on_each_pair's_order": {"agree": 4, "disagree": 0, "too_close_to_tell": 2}}, "PW6B95-D3(BJ) against ωB97M-V": {"on_each_member's_sign": {"agree": 4, "disagree": 0}, "on_each_pair's_order": {"agree": 4, "disagree": 0, "too_close_to_tell": 2}, "mean_difference": 0.0, "mean_absolute_difference_as_percent_of_the_mean_size": 4.2, "mean_absolute_difference_in_changes_between_members_as_percent_of_their_mean_size": 11.0}, "PBE0-D3(BJ) against ωB97M-V": {"on_each_member's_sign": {"agree": 4, "disagree": 0}, "on_each_pair's_order": {"agree": 4, "disagree": 0, "too_close_to_tell": 2}, "mean_difference": -0.675, "mean_absolute_difference_as_percent_of_the_mean_size": 4.1, "mean_absolute_difference_in_changes_between_members_as_percent_of_their_mean_size": 11.8}, "r²SCAN-D4 against ωB97M-V": {"on_each_member's_sign": {"agree": 4, "disagree": 0}, "on_each_pair's_order": {"agree": 4, "disagree": 0, "too_close_to_tell": 2}, "mean_difference": -0.2, "mean_absolute_difference_as_percent_of_the_mean_size": 8.8, "mean_absolute_difference_in_changes_between_members_as_percent_of_their_mean_size": 24.6}}}, {"quantity": "the enthalpy of the fastest path's highest saddle over the free reactants at 298 K, in kJ/mol", "methods_and_checks": ["Single points in def2-TZVPD in PySCF, on ωB97X-D3(BJ) structures (or in a few cases ωB97X-V's) that the learned potential OrbMol-v2 proposed, with harmonic thermal terms. Each is one reaction of free molecules in the gas, which was listed by rule, and the pair may react faster in another way. Against measurements on small molecules, ωB97M-V missed three of our five marks. Its reaction enthalpies are off by 7 kJ/mol on average (8%) in 27 cases with no transition metal, which passed, and by 20 (24%) in 14 with one, which missed. Its 16 rates of abstraction are off threefold on average, which passed. Its 12 other rates are off twentyfold, and their changes between like cases by 106%, which missed. The worst are its only two of transition metals: Ti(NMe2)4 with NH3 is ten million times too slow, for no known reason, and Fe(CO)4 with H2, which changes spin, 20,000 times too fast. Its 20 activation energies are off by 7 kJ/mol (42%), which missed. In that order CCSD(T), which lacks that Ti case, is off by 6%, 16%, elevenfold, eightfold and 21%. Four more cases have no calculated rate. Nearly all the rates are of silanes and germanes, and none is of Mo, W, Ru, Rh or Ir, nor of an exchange between centres, a silylation, an addition to an oxo or a transfer of O."], "members": [{"member": "GaH(CH3)2 + AlH3 → GaH2(CH3) + AlH2(CH3)", "note": "Its own record has doubts.", "ωB97M-V": -55.5, "PW6B95-D3(BJ)": -62.6, "PBE0-D3(BJ)": -63.8, "r²SCAN-D4": -67.3}, {"member": "GaH(CH3)2 + H2 → GaH2(CH3) + CH4", "ωB97M-V": 134.8, "PW6B95-D3(BJ)": 131.1, "PBE0-D3(BJ)": 117.3, "r²SCAN-D4": 112.6}, {"member": "GaH(CH3)2 + SiH4 → GaH2(CH3) + SiH3CH3", "ωB97M-V": 113.8, "PW6B95-D3(BJ)": 107.1, "PBE0-D3(BJ)": 99.6, "r²SCAN-D4": 97.1}], "agreement": {"margin": 4.0, "all methods": {"on_each_member's_sign": {"agree": 3, "disagree": 0}, "on_each_pair's_order": {"agree": 3, "disagree": 0}}, "PW6B95-D3(BJ) against ωB97M-V": {"on_each_member's_sign": {"agree": 3, "disagree": 0}, "on_each_pair's_order": {"agree": 3, "disagree": 0}, "mean_difference": -5.83, "mean_absolute_difference_as_percent_of_the_mean_size": 5.8, "mean_absolute_difference_in_changes_between_members_as_percent_of_their_mean_size": 1.8}, "PBE0-D3(BJ) against ωB97M-V": {"on_each_member's_sign": {"agree": 3, "disagree": 0}, "on_each_pair's_order": {"agree": 3, "disagree": 0}, "mean_difference": -13.3, "mean_absolute_difference_as_percent_of_the_mean_size": 13.2, "mean_absolute_difference_in_changes_between_members_as_percent_of_their_mean_size": 4.8}, "r²SCAN-D4 against ωB97M-V": {"on_each_member's_sign": {"agree": 3, "disagree": 0}, "on_each_pair's_order": {"agree": 3, "disagree": 0}, "mean_difference": -16.9, "mean_absolute_difference_as_percent_of_the_mean_size": 16.7, "mean_absolute_difference_in_changes_between_members_as_percent_of_their_mean_size": 5.5}}}]}